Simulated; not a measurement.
{"material": "C2/c Nb₂O₅(001) on P2₁3 RuSi(110)", "family": "junctions of semiconductors and insulators", "design": {"substrate": "RuSi", "film": "Nb2O5", "fit": 1}, "method": "One abrupt interface between two stoichiometric slabs in vacuum, at 0 K, with the film strained to the substrate. Indices are on the axes of each space group's standard setting. Each crystal was relaxed beforehand in r²SCAN+rVV10 in VASP. The learned potential PET-MAD ranked its faces and endings, and with D3 chose the arrangement, and but for magnetic metals and some other magnets set the film's thinning and inner displacements and each slab's far face, which DFT holds as they are. r²SCAN+rVV10 in our DFT code (PAW, 480 eV, dipole correction) relaxed up to 6 Å on each side of the interface, and the same atoms of each slab alone, for up to three pairs of endings. The values are those of the pair with the highest work of separation less the cost of its two cuts, which is the potential's less what the bare slabs gain in DFT. Band edges are those of the unstrained bulk crystals in HSE06, plus any spin–orbit shift from r²SCAN in VASP, lined up by the atoms' potentials in each slab's middle, and followed to the interface along any field there.", "check_against_measurements": {"summary": "The valence offsets were compared with published measurements on 103 pairs, whatever face was measured, and the conduction offsets on 40, many of them derived from measured gaps. They were 0.91 and 0.93 eV off (root mean square). Half of the valence offsets were within 0.38 eV, but 19 missed by over 1 eV, and the worst by 3.9 eV. Sorted afterwards, those with a face that is said to be made neutral by a partly filled plane, or with a warning of a field, did no better than predicting no change, and those with a gap of over 6 eV were about 1.2 eV off. The work and the dipole are unchecked. About a fifth of the library was added after this comparison: most of its magnets, ordered alloys and semimetals, every crystal of over 24 atoms, and those with Pr, Nd or a noble gas.", "properties": {"valence offset": {"bar": "missed, with a mean error in a change of 0.92 eV, against a bar of 0.35 and 1.76 for predicting no change", "least_change_taken_as_resolved": "0.95 eV"}, "conduction offset": {"bar": "missed, with a mean error in a change of 0.70 eV, against a bar of 0.35 and 1.42 for predicting no change", "least_change_taken_as_resolved": "0.95 eV"}}}, "known_limit": "Our DFT code often warns that a k-mesh, which is shifted off Γ, lacks the crystal's symmetry. For 107 bulk crystals with that warning, the HSE06 gaps were within 0.1 eV of VASP's. Its effect on the slabs is untested.", "warnings": ["Nothing tests how far the two crystals would react in time, or whether this interface could be grown. Other faces, endings or oxygen contents can give very different values."], "caution": "Some of these results are doubtful; see the notes after them.", "substrate": {"formula": "RuSi", "space_group": "P2_13", "lattice_lengths_A": [4.701, 4.701, 4.701], "face": "(110)", "cells_in_the_ending": 1, "outer_planes_before_relaxing": "Si, RuSi at 0.6 Å, Ru₂ at 1.4 Å, RuSi at 2.2 Å", "on_the_relaxed_bare_face": "each element's outermost atom lies at a depth of 0.0 Å for Si and 0.5 Å for Ru", "hse06_gap_eV": 0.7, "r2scan_rvv10_gap_without_spin_orbit_coupling_eV": 0.3, "spin_orbit_coupling_included": true, "bare_ionisation_energy_eV": 5.49, "bare_electron_affinity_eV": 4.8}, "film": {"formula": "Nb2O5", "space_group": "C2/c", "lattice_lengths_A": [12.77, 4.868, 5.545], "face": "(001)", "cells_in_the_ending": 1, "outer_planes_before_relaxing": "O, O at 0.9 Å, Nb₂O at 1.5 Å, O at 2.2 Å", "on_the_relaxed_bare_face": "each element's outermost atom lies at a depth of 0.0 Å for O and 1.4 Å for Nb", "note": "The lattice lengths are the unstrained crystal's, and the bare levels the strained film's.", "hse06_gap_eV": 4.11, "r2scan_rvv10_gap_without_spin_orbit_coupling_eV": 3.09, "spin_orbit_coupling_included": true, "bare_ionisation_energy_eV": 8.74, "bare_electron_affinity_eV": 4.63}, "fit": "2 cells of Nb₂O₅(001) on 2 of RuSi(110), with [010] along [001], in 62.5 Å² and 210 atoms; the film is strained by +4.1% and −3.4% in the plane and −0.3% along its normal", "values": {"valence_offset_eV": -3.34, "conduction_offset_eV": 0.07, "work_of_separation_J_per_m2": 1.28, "shortest_distance_across_A": 1.68, "interface_dipole_eV": -0.09, "alignment": "between types I and II, as the two conduction edges are nearly level"}, "standard_errors": {}, "definitions": {"valence_offset_eV": "The film's valence edge less the substrate's.", "conduction_offset_eV": "The film's conduction edge less the substrate's.", "work_of_separation_J_per_m2": "The energy to part the interface into two relaxed slabs, with the film still strained.", "shortest_distance_across_A": "The shortest distance between an atom of the substrate and one of the film.", "interface_dipole_eV": "How far joining raises the film's levels against the substrate's, from where a common vacuum level puts them."}, "search": ["the learned potential PET-MAD, with D3's dispersion, relaxed 32 placings, and has a work of separation of 1.53 J/m² for this one", "RuSi ends, before relaxing and in one cell of its face, in Si, RuSi at 0.6 Å, Ru₂ at 1.4 Å, RuSi at 2.2 Å", "Nb₂O₅ ends, before relaxing and in one cell of its face, in O, O at 0.9 Å, Nb₂O at 1.5 Å, O at 2.2 Å"], "other_endings": [], "bonding": "shortest distance across 1.68 Å (O–Si, the film's atom first); contacts within 1.17 times their covalent radii and 0.7 Å of both atoms' shortest: O–Si 3.2 per nm² at 1.68–1.73 Å, O–Ru 3.2 per nm² at 2.02–2.35 Å, Nb–Ru 1.6 per nm² at 2.58 Å, Nb–Si 3.2 per nm² at 2.71–2.93 Å", "structure": {"cell_A": [[4.701, 0.0, 0.0], [0.0, 13.297, 0.0], [0.0, 0.0, 56.0]], "symbols": "Si Ru Si Ru Ru Ru Si Si Si Ru Si Ru Ru Ru Si Si Si Ru Si Ru Ru Ru Si Si Si Ru Si Ru Ru Ru Si Si Si Ru Si Ru Ru Ru Si Si Si Ru Si Ru Ru Ru Si Si Si Ru Si Ru Ru Ru Si Si Si Ru Si Ru Ru Ru Si Si Si Ru Si Ru Ru Ru Si Si Si Ru Si Ru Ru Ru Si Si Si Ru Si Ru Ru Ru Si Si Si Ru Si Ru Ru Ru Si Si Si Ru Si Ru Ru Ru Si Si Si Ru Si Ru Ru Ru Si Si O O Nb O Nb O O O O Nb O Nb O O O O Nb O Nb O O O O Nb O Nb O O O O Nb O Nb O O O O Nb O Nb O O O O Nb O Nb O O O O Nb O Nb O O O O Nb O Nb O O O O Nb O Nb O O O O Nb O Nb O O O O Nb O Nb O O O O Nb O Nb O O O O Nb O Nb O O", "substrate_atoms": 112, "positions_from_the_learned_potential_A": [[2.84, 3.23, 6.77], [0.52, 2.63, 7.29], [1.89, 0.64, 7.44], [4.22, 6.75, 8.04], [1.9, 5.0, 8.16], [2.92, 2.42, 8.98], [4.32, 4.45, 8.7], [0.44, 1.73, 9.5], [2.79, 6.61, 9.95], [0.54, 5.86, 10.55], [1.96, 3.95, 10.54], [4.15, 3.34, 11.36], [1.8, 1.66, 11.43], [2.92, 5.78, 12.21], [4.29, 1.08, 12.21], [0.41, 4.99, 12.79], [2.76, 3.32, 13.28], [0.56, 2.53, 13.87], [1.94, 0.58, 13.87], [4.14, 0.0, 14.67], [1.79, 4.99, 14.73], [2.92, 2.46, 15.53], [4.29, 4.4, 15.53], [0.41, 1.66, 16.11], [2.76, 0.0, 16.61], [0.56, 5.85, 17.19], [1.94, 3.91, 17.19], [4.14, 3.32, 17.99], [1.79, 1.66, 18.06], [2.92, 5.78, 18.85], [4.29, 1.08, 18.85], [0.41, 4.99, 19.44], [2.76, 3.32, 19.93], [0.56, 2.53, 20.52], [1.94, 0.58, 20.52], [4.14, 0.0, 21.32], [1.79, 4.99, 21.38], [2.92, 2.46, 22.18], [4.29, 4.4, 22.18], [0.41, 1.66, 22.76], [2.76, 0.0, 23.26], [0.56, 5.85, 23.84], [1.94, 3.91, 23.84], [4.18, 3.33, 24.61], [1.81, 1.66, 24.69], [2.87, 5.75, 25.51], [4.32, 1.06, 25.48], [0.46, 5.03, 26.14], [2.86, 3.4, 26.55], [0.66, 2.62, 27.09], [1.98, 0.57, 27.16], [4.28, 0.04, 27.7], [1.91, 4.92, 28.13], [3.01, 2.29, 28.71], [4.3, 4.37, 29.0], [0.68, 1.6, 29.2], [2.84, 9.88, 6.77], [0.52, 9.28, 7.29], [1.89, 7.29, 7.44], [4.22, 0.1, 8.04], [1.9, 11.65, 8.16], [2.92, 9.07, 8.98], [4.32, 11.1, 8.7], [0.44, 8.38, 9.5], [2.79, 13.26, 9.95], [0.54, 12.5, 10.55], [1.96, 10.6, 10.54], [4.15, 9.98, 11.36], [1.8, 8.31, 11.43], [2.92, 12.43, 12.21], [4.29, 7.73, 12.21], [0.41, 11.63, 12.79], [2.76, 9.97, 13.28], [0.56, 9.17, 13.87], [1.94, 7.23, 13.87], [4.14, 6.65, 14.67], [1.79, 11.63, 14.73], [2.92, 9.11, 15.53], [4.29, 11.05, 15.53], [0.41, 8.31, 16.11], [2.76, 6.65, 16.61], [0.56, 12.5, 17.19], [1.94, 10.56, 17.19], [4.14, 9.97, 17.99], [1.79, 8.31, 18.06], [2.92, 12.43, 18.85], [4.29, 7.73, 18.85], [0.41, 11.63, 19.44], [2.76, 9.97, 19.93], [0.56, 9.17, 20.52], [1.94, 7.23, 20.52], [4.14, 6.65, 21.32], [1.79, 11.63, 21.38], [2.92, 9.11, 22.18], [4.29, 11.05, 22.18], [0.41, 8.31, 22.76], [2.76, 6.65, 23.26], [0.56, 12.5, 23.84], [1.94, 10.56, 23.84], [4.13, 9.95, 24.64], [1.78, 8.3, 24.73], [2.91, 12.41, 25.43], [4.3, 7.67, 25.54], [0.44, 11.64, 26.06], [2.78, 9.84, 26.61], [0.51, 9.26, 27.16], [1.95, 7.23, 27.35], [4.23, 6.62, 27.85], [1.91, 11.59, 27.92], [2.78, 9.13, 28.97], [4.28, 11.1, 28.63], [0.34, 8.22, 29.26], [4.57, 6.69, 49.23], [2.25, 7.96, 48.34], [3.62, 6.47, 47.85], [0.83, 11.19, 48.1], [1.24, 9.34, 47.58], [4.42, 8.44, 47.0], [2.69, 12.51, 46.54], [2.11, 9.58, 46.06], [2.72, 6.92, 45.63], [3.66, 12.43, 44.98], [4.28, 10.62, 45.05], [3.66, 8.75, 44.99], [0.4, 7.68, 44.33], [2.14, 11.76, 43.79], [2.69, 8.74, 43.48], [4.43, 12.81, 42.95], [1.16, 11.69, 42.26], [0.53, 9.87, 42.3], [1.16, 8.05, 42.34], [4.42, 6.94, 41.65], [2.69, 11.0, 41.12], [2.14, 7.99, 40.81], [0.4, 12.06, 40.28], [3.67, 10.94, 39.59], [4.3, 9.12, 39.63], [3.66, 7.3, 39.67], [2.75, 12.83, 38.99], [2.14, 10.25, 38.45], [2.69, 7.24, 38.14], [4.43, 11.31, 37.61], [1.16, 10.19, 36.92], [0.53, 8.37, 36.96], [1.16, 6.55, 37.0], [2.07, 12.08, 36.32], [2.7, 9.5, 35.79], [2.13, 6.49, 35.45], [0.42, 10.59, 34.94], [3.73, 9.43, 34.32], [4.38, 7.62, 34.36], [1.34, 12.55, 34.41], [2.73, 11.35, 33.55], [2.34, 8.65, 33.09], [0.37, 12.5, 32.79], [4.56, 9.93, 32.38], [1.29, 9.02, 31.67], [0.61, 7.14, 31.61], [3.6, 11.86, 31.78], [2.43, 10.32, 30.84], [4.62, 11.57, 30.2], [2.22, 0.04, 49.23], [4.6, 1.31, 48.34], [1.27, 13.12, 47.85], [3.18, 4.54, 48.1], [3.59, 2.69, 47.58], [2.07, 1.79, 47.0], [0.34, 5.86, 46.54], [4.46, 2.93, 46.06], [0.37, 0.27, 45.63], [1.31, 5.78, 44.98], [1.93, 3.97, 45.05], [1.31, 2.1, 44.99], [2.75, 1.04, 44.33], [4.49, 5.12, 43.79], [0.34, 2.09, 43.48], [2.08, 6.16, 42.95], [3.51, 5.04, 42.26], [2.88, 3.22, 42.3], [3.51, 1.4, 42.34], [2.07, 0.29, 41.65], [0.34, 4.35, 41.12], [4.49, 1.34, 40.81], [2.75, 5.41, 40.28], [1.31, 4.29, 39.59], [1.95, 2.47, 39.63], [1.31, 0.65, 39.67], [0.4, 6.18, 38.99], [4.49, 3.6, 38.45], [0.34, 0.6, 38.14], [2.08, 4.66, 37.61], [3.51, 3.54, 36.92], [2.88, 1.72, 36.96], [3.51, 13.2, 37.0], [4.42, 5.44, 36.32], [0.26, 2.84, 35.64], [4.47, 13.15, 35.42], [2.7, 3.92, 34.87], [1.24, 2.9, 34.14], [1.92, 1.02, 34.21], [3.66, 5.84, 34.38], [0.36, 4.71, 33.57], [4.64, 2.17, 32.68], [2.73, 5.86, 32.79], [2.11, 3.32, 32.11], [3.41, 2.26, 31.34], [2.97, 0.3, 31.45], [1.21, 5.35, 31.67], [4.45, 4.19, 30.72], [2.01, 5.34, 30.09]], "relaxed_positions_A": [[2.84, 3.23, 6.77], [0.52, 2.63, 7.29], [1.89, 0.64, 7.44], [4.22, 6.75, 8.04], [1.9, 5.0, 8.16], [2.92, 2.42, 8.98], [4.32, 4.45, 8.7], [0.44, 1.73, 9.5], [2.79, 6.61, 9.95], [0.54, 5.86, 10.55], [1.96, 3.95, 10.54], [4.15, 3.34, 11.36], [1.8, 1.66, 11.43], [2.92, 5.78, 12.21], [4.29, 1.08, 12.21], [0.41, 4.99, 12.79], [2.76, 3.32, 13.28], [0.56, 2.53, 13.87], [1.94, 0.58, 13.87], [4.14, 0.0, 14.67], [1.79, 4.99, 14.73], [2.92, 2.46, 15.53], [4.29, 4.4, 15.53], [0.41, 1.66, 16.11], [2.76, 0.0, 16.61], [0.56, 5.85, 17.19], [1.94, 3.91, 17.19], [4.14, 3.32, 17.99], [1.79, 1.66, 18.06], [2.92, 5.78, 18.85], [4.29, 1.08, 18.85], [0.41, 4.99, 19.44], [2.76, 3.32, 19.93], [0.56, 2.53, 20.52], [1.94, 0.58, 20.52], [4.14, 0.0, 21.32], [1.79, 4.99, 21.38], [2.92, 2.46, 22.18], [4.29, 4.4, 22.18], [0.41, 1.66, 22.76], [2.76, 0.0, 23.26], [0.56, 5.85, 23.84], [1.94, 3.91, 23.84], [4.16, 3.33, 24.62], [1.8, 1.67, 24.68], [2.89, 5.76, 25.48], [4.33, 1.06, 25.51], [0.46, 5.04, 26.14], [2.87, 3.38, 26.58], [0.67, 2.58, 27.12], [1.99, 0.55, 27.2], [4.29, 0.02, 27.72], [1.92, 4.95, 28.09], [2.99, 2.31, 28.76], [4.3, 4.36, 29.0], [0.65, 1.53, 29.27], [2.84, 9.88, 6.77], [0.52, 9.28, 7.29], [1.89, 7.29, 7.44], [4.22, 0.1, 8.04], [1.9, 11.65, 8.16], [2.92, 9.07, 8.98], [4.32, 11.1, 8.7], [0.44, 8.38, 9.5], [2.79, 13.26, 9.95], [0.54, 12.5, 10.55], [1.96, 10.6, 10.54], [4.15, 9.98, 11.36], [1.8, 8.31, 11.43], [2.92, 12.43, 12.21], [4.29, 7.73, 12.21], [0.41, 11.63, 12.79], [2.76, 9.97, 13.28], [0.56, 9.17, 13.87], [1.94, 7.23, 13.87], [4.14, 6.65, 14.67], [1.79, 11.63, 14.73], [2.92, 9.11, 15.53], [4.29, 11.05, 15.53], [0.41, 8.31, 16.11], [2.76, 6.65, 16.61], [0.56, 12.5, 17.19], [1.94, 10.56, 17.19], [4.14, 9.97, 17.99], [1.79, 8.31, 18.06], [2.92, 12.43, 18.85], [4.29, 7.73, 18.85], [0.41, 11.63, 19.44], [2.76, 9.97, 19.93], [0.56, 9.17, 20.52], [1.94, 7.23, 20.52], [4.14, 6.65, 21.32], [1.79, 11.63, 21.38], [2.92, 9.11, 22.18], [4.29, 11.05, 22.18], [0.41, 8.31, 22.76], [2.76, 6.65, 23.26], [0.56, 12.5, 23.84], [1.94, 10.56, 23.84], [4.13, 9.96, 24.64], [1.79, 8.31, 24.71], [2.91, 12.42, 25.43], [4.32, 7.67, 25.53], [0.44, 11.65, 26.08], [2.78, 9.88, 26.6], [0.53, 9.23, 27.15], [1.94, 7.22, 27.31], [4.23, 6.6, 27.83], [1.92, 11.58, 27.96], [2.81, 9.07, 28.94], [4.32, 11.1, 28.66], [0.35, 8.17, 29.27], [4.55, 6.7, 49.23], [2.23, 7.97, 48.33], [3.6, 6.48, 47.84], [0.81, 11.19, 48.09], [1.22, 9.35, 47.57], [4.4, 8.45, 46.99], [2.68, 12.52, 46.53], [2.09, 9.59, 46.05], [2.71, 6.93, 45.62], [3.65, 12.44, 44.97], [4.26, 10.63, 45.04], [3.64, 8.76, 44.99], [0.39, 7.69, 44.32], [2.12, 11.77, 43.78], [2.67, 8.75, 43.48], [4.41, 12.82, 42.94], [1.15, 11.7, 42.25], [0.51, 9.88, 42.29], [1.15, 8.06, 42.33], [4.41, 6.94, 41.65], [2.67, 11.01, 41.11], [2.12, 8.0, 40.8], [0.38, 12.07, 40.27], [3.65, 10.95, 39.58], [4.28, 9.13, 39.62], [3.65, 7.31, 39.67], [2.73, 12.84, 38.98], [2.12, 10.26, 38.44], [2.67, 7.25, 38.14], [4.41, 11.32, 37.6], [1.15, 10.2, 36.91], [0.51, 8.38, 36.96], [1.15, 6.56, 37.0], [2.06, 12.09, 36.31], [2.7, 9.52, 35.82], [2.12, 6.52, 35.48], [0.41, 10.58, 34.96], [3.72, 9.37, 34.33], [4.37, 7.59, 34.41], [1.33, 12.52, 34.37], [2.72, 11.36, 33.6], [2.31, 8.67, 33.13], [0.34, 12.48, 32.81], [4.52, 9.9, 32.43], [1.25, 8.99, 31.68], [0.63, 7.12, 31.64], [3.55, 11.8, 31.77], [2.38, 10.34, 30.87], [4.63, 11.49, 30.27], [2.2, 0.05, 49.23], [4.58, 1.32, 48.33], [1.25, 13.13, 47.84], [3.16, 4.55, 48.09], [3.57, 2.7, 47.57], [2.05, 1.8, 46.99], [0.33, 5.87, 46.53], [4.44, 2.94, 46.05], [0.36, 0.28, 45.62], [1.3, 5.79, 44.97], [1.91, 3.98, 45.04], [1.29, 2.11, 44.99], [2.74, 1.04, 44.32], [4.47, 5.12, 43.78], [0.32, 2.1, 43.48], [2.06, 6.17, 42.94], [3.5, 5.05, 42.25], [2.86, 3.23, 42.29], [3.5, 1.41, 42.33], [2.06, 0.3, 41.65], [0.32, 4.36, 41.11], [4.47, 1.35, 40.8], [2.73, 5.42, 40.27], [1.3, 4.3, 39.58], [1.93, 2.48, 39.62], [1.3, 0.66, 39.67], [0.38, 6.19, 38.98], [4.47, 3.61, 38.44], [0.32, 0.6, 38.14], [2.06, 4.67, 37.6], [3.5, 3.55, 36.91], [2.86, 1.73, 36.96], [3.5, 13.21, 37.0], [4.41, 5.44, 36.31], [0.25, 2.86, 35.65], [4.46, 13.16, 35.45], [2.68, 3.95, 34.88], [1.2, 2.84, 34.09], [1.94, 1.01, 34.24], [3.64, 5.77, 34.35], [0.37, 4.73, 33.58], [4.63, 2.19, 32.74], [2.74, 5.89, 32.78], [2.13, 3.35, 32.14], [3.37, 2.2, 31.31], [2.94, 0.25, 31.48], [1.21, 5.3, 31.64], [4.46, 4.22, 30.72], [2.0, 5.35, 30.06]], "largest_force_eV_per_A": 0.056}, "notes_on_the_results": {"warnings": ["Alone, the slab of RuSi has states deep in its gap, as a face that isn't fully reconstructed does. Its bare levels, the dipole and the work may therefore be far from a real surface's, and so may the line-up where the crystals hardly bond."]}, "run_times": ["structure search with the learned potential PET-MAD and D3 (210 atoms): 693 s on 16 vCPUs (AMD EPYC).", "r²SCAN+rVV10 potentials and edges of a bulk crystal in our DFT code, 2 runs (8 to 14 atoms): 6 to 8 s each on 16 vCPUs (AMD EPYC, Intel Xeon).", "HSE06 band edges of a bulk crystal in our DFT code, 2 runs (8 to 14 atoms): 9 to 19 s each on 16 vCPUs (AMD EPYC, Intel Xeon).", "r²SCAN+rVV10 relaxation of a slab in our DFT code, 3 runs (98 to 210 atoms): 93 to 1,109 s each on 16 vCPUs (AMD EPYC).", "r²SCAN+rVV10 single point of a slab in our DFT code, 3 runs (98 to 210 atoms): 63 to 456 s each on 16 vCPUs (AMD EPYC, Intel Xeon)."]}